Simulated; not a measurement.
{"series": "Local modes of B_i in silicon, by charge", "what_changes": "the charge", "about": "These values are gathered from the members' own records, and the series may have further members that aren't given here. A pair of members is compared in the methods that have both. The methods disagree on it if two put it in opposite orders, each by more than any stated margin, and it's otherwise too close to tell if one is within that margin. Signs are counted likewise. A percentage is null where the mean size is within the margin. Agreement between methods doesn't show that they're right.", "quantities": [{"quantity": "the harmonic wavenumber of the highest local vibrational mode of the defect's light atoms and their neighbours, in cm⁻¹", "methods_and_checks": ["Plane-wave PAW DFT in VASP, by finite displacements, in cells of 64 to 224 sites. Each method relaxes the defect itself, on one fixed lattice. A mode counts as local only outside the host's phonon bands, so a defect with none may still vibrate faster than one whose mode lies in a gap between them. Another method's value is for the mode that is highest in r²SCAN, though it may not be that method's own highest. It's r²SCAN's value times their ratio, which may be from a smaller cell or fewer k-points. A small v is a vacancy. For modes of heavier atoms, r²SCAN passed a check against 45 measured lines in semiconductors, with none in an oxide. It found no mode for one. Its harmonic values of the rest were 2.0% off on average and 9% at worst, and its changes between defects in one host were 8% off, with the right sign in 269 of the 270 that were over 3%. HSE06 was about 2% off, and PBEsol and RPBE 3 to 4% too low."], "members": [{"member": "-1", "note": "In r²SCAN it lies 58% above the host's phonon bands. The light atom with the largest share is B (83%), which is nearest to Si at 1.94 Å and Si at 2.00 Å.", "r²SCAN": 819.0, "HSE06": 830.0, "PBEsol": 798.0, "RPBE": 801.0}, {"member": "+1", "note": "In r²SCAN it lies 40% above the host's phonon bands. The light atom with the largest share is B (85%), which is nearest to Si at 2.02 Å and Si at 2.10 Å.", "r²SCAN": 725.0, "HSE06": 741.0, "PBEsol": 686.0, "RPBE": 691.0}], "agreement": {"margin": 10.0, "all methods": {"on_each_member's_sign": {"agree": 2, "disagree": 0}, "on_each_pair's_order": {"agree": 1, "disagree": 0}}, "HSE06 against r²SCAN": {"on_each_member's_sign": {"agree": 2, "disagree": 0}, "on_each_pair's_order": {"agree": 1, "disagree": 0}, "mean_difference": 13.5, "mean_absolute_difference_as_percent_of_the_mean_size": 1.7, "mean_absolute_difference_in_changes_between_members_as_percent_of_their_mean_size": 5.3}, "PBEsol against r²SCAN": {"on_each_member's_sign": {"agree": 2, "disagree": 0}, "on_each_pair's_order": {"agree": 1, "disagree": 0}, "mean_difference": -30.0, "mean_absolute_difference_as_percent_of_the_mean_size": 3.9, "mean_absolute_difference_in_changes_between_members_as_percent_of_their_mean_size": 19.1}, "RPBE against r²SCAN": {"on_each_member's_sign": {"agree": 2, "disagree": 0}, "on_each_pair's_order": {"agree": 1, "disagree": 0}, "mean_difference": -26.0, "mean_absolute_difference_as_percent_of_the_mean_size": 3.4, "mean_absolute_difference_in_changes_between_members_as_percent_of_their_mean_size": 17.0}}}]}